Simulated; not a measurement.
{"reaction": "Si(CH3)3(N(CH3)2) + Si(NH2)4 → Si(CH3)3(NHSi(NH2)3) + HN(CH3)2", "site": "Si(NH2)4 stands for an amino group. The surface is silicon nitride.", "what": "Exchange. It breaks Si–N and H–N, and makes Si–N and H–N.", "about": "In area-selective deposition, unwanted growth often starts at a few sites or flaws of the surface that should stay bare. This is one first reaction at such a site, of a precursor, a fragment of one, an inhibitor, a co-reactant or a by-product. The second reactant is a small molecule that stands for one site of a surface, and its other groups only cap the bonds that would go on into the solid. It's free in the gas, so it lacks the solid's stiffness, crowding and neighbouring sites, and a cap that bends round and binds can set a value or a trend. Each molecule is taken as a monomer, though some dimerise, as many of Al's do. The entropies and rates are those of two free molecules, so they don't give a chance of sticking to a surface. The reaction was listed by rule, so the same pair may react faster in another way, and its molecules may never have been made. A complex may be held by a cap, and needn't be the lowest. Formulas show which atoms were joined at the start, and no multiple bonds.", "method": {"program": "PySCF 2.15.1, in Gaussian basis sets with density fitting. Elements beyond Kr have scalar-relativistic core potentials, and lighter ones no relativity.", "search": "The learned potential OrbMol-v2 searched each molecule's shapes, conformers and spins. It sought the path from random guesses with the bonds half made, and by drawing the free molecules together, and followed each saddle down on both sides. Isomers of one complex are taken to interconvert freely.", "structures": "The lowest few forms of each molecule and the lowest path's saddles were relaxed in ωB97X-D3(BJ), in def2-TZVP with def2-SVP on C and H. So were that path's intermediates, and the reactants' complex and the deepest one where the potential binds them by over 34 kJ/mol, in one whole spin. That functional also gave the harmonic vibrations (by finite differences), the dipoles, the Mayer bond orders and the Hirshfeld charges, whose free atoms are spherical, spin-restricted Hartree–Fock ones.", "energies": "Single points on those structures in def2-TZVPD, with no counterpoise correction. ωB97M-V is the main method, and each molecule has the spin that is lowest in it. Open shells are unrestricted, and so is a singlet saddle, pair's complex or molecule with a partly filled d shell, where ωB97X-D3(BJ) finds that lower. Those states were tested for stability only in that functional, from which the others start. The d⁰ molecules of Cr, Ru and Os were tested too, unless a doubt says otherwise, but are taken as open shells only where all four functionals prefer that by 8 kJ/mol or more, since exact exchange favours it. Other singlet molecules are restricted and untested. r²SCAN has no exact exchange, and usually puts barriers too low. Spin–orbit coupling is left out, but for the levels of free O, OH and halogen atoms, which are from separate first-order PBE0 runs in our DFT code.", "CCSD(T)": "On restricted Hartree–Fock orbitals with a frozen core, in def2-TZVPP, plus MP2's change on going to def2-QZVPP. It isn't extrapolated to a complete basis. Transition metals' outer s and p shells, and the d shells of Ga to Br and In to I, are correlated in these valence bases with no counterpoise correction, which overbinds their saddles and complexes (by up to 26 kJ/mol, or 39%, in a few tests in MP2).", "thermal_terms": "Ideal gases at 1 bar, of rigid rotors with unscaled harmonic vibrations, each in one conformer. The entropy of modes under about 100 cm⁻¹ is damped by Grimme's formula. All the methods share these terms.", "rates": "Transition-state theory from the free reactants over each saddle, with Eckart's tunnelling. That is in series with their meeting, as hard spheres 5 Å across, and with the products' parting, by detailed balance with such a meeting (or for a single product, with its falling apart at kT/h). They're forward rates, in the limit of high pressure, with any complex in a steady state. An error of 10 kJ/mol changes one eightfold at 300 °C. The shared entropies' error can be tenfold too, and isn't in the spread."}, "known_errors": ["Against measurements on small molecules, ωB97M-V missed three of our five marks. Its reaction enthalpies are off by 7 kJ/mol on average (8%) in 27 cases with no transition metal, which passed, and by 20 (24%) in 14 with one, which missed. Its 16 rates of abstraction are off threefold on average, which passed. Its 12 other rates are off twentyfold, and their changes between like cases by 106%, which missed. The worst are its only two of transition metals: Ti(NMe2)4 with NH3 is ten million times too slow, for no known reason, and Fe(CO)4 with H2, which changes spin, 20,000 times too fast. Its 20 activation energies are off by 7 kJ/mol (42%), which missed. In that order CCSD(T), which lacks that Ti case, is off by 6%, 16%, elevenfold, eightfold and 21%. Four more cases have no calculated rate. Nearly all the rates are of silanes and germanes, and none is of Mo, W, Ru, Rh or Ir, nor of an exchange between centres, a silylation, an addition to an oxo or a transfer of O.", "In 47 random cases with a rate, most of them small, a separate search from other random starts gave one over ten times higher in 1 (2%), by 300,000 times, and over ten times lower in 2.", "DFT refines only the potential's lowest saddle for a stage, unless that fails. ", "No site's model was checked against a measurement on a surface. So a small difference between two sites may be chance."], "molecules": {"Si(CH3)3(N(CH3)2)": {"spin": "singlet", "reacting_bonds": ["Si–N 1.74 Å, order 1.07"], "charges_e": ["Si +0.41"], "dipole_D": 0.31, "symmetry_number": 1}, "Si(NH2)4": {"spin": "singlet", "reacting_bonds": ["H–N 1.01 Å, order 0.95"], "dipole_D": 0.01, "symmetry_number": 4}, "Si(CH3)3(NHSi(NH2)3)": {"spin": "singlet", "reacting_bonds": ["Si–N 1.74 Å, order 1.07"], "charges_e": ["Si +0.42"], "dipole_D": 0.67, "symmetry_number": 1}, "HN(CH3)2": {"spin": "singlet", "reacting_bonds": ["H–N 1.01 Å, order 0.98"], "dipole_D": 1.07, "symmetry_number": 1}}, "reaction_enthalpy_at_298_K_kJ_mol": {"ωB97M-V": -13.8, "PW6B95-D3(BJ)": -16.3, "PBE0-D3(BJ)": -15.2, "r²SCAN-D4": -14.3, "CCSD(T)": -13.6, "range": "2.7 kJ/mol, 18% of their mean size", "signs": "agree"}, "of_which_zero_point_kJ_mol": 2.2, "reaction_entropy_at_298_K_J_mol_K": 4.2, "ωB97M-V_reaction_free_energy_at_1_bar_kJ_mol": {"100 °C": -15.1, "200 °C": -15.0, "300 °C": -14.7, "400 °C": -14.4}, "paths": [{"whole_spin": "singlet", "tries": 224, "path": "The lowest found. A lower one may exist.", "stages": [{"saddle_between": "the reactants' complex and the products' complex, by descents on the potential, whose saddle is like this one", "imaginary_mode_cm-1": "416i", "enthalpy_over_the_free_reactants_at_298_K_kJ_mol": {"ωB97M-V": 125.1, "PW6B95-D3(BJ)": 126.3, "PBE0-D3(BJ)": 117.3, "r²SCAN-D4": 118.2, "range": "9.0 kJ/mol, 7% of their mean size", "signs": "agree"}, "of_which_zero_point_kJ_mol": 2.6, "entropy_at_298_K_J_mol_K": -195.3, "parting": ["Si–N 1.90 Å, order 0.74", "H–N 1.51 Å, order 0.29"], "forming": ["Si–N 2.34 Å, order 0.41", "H–N 1.12 Å, order 0.66"], "charge_on_the_first_reactants_atoms_e": 0.21, "structure_Å": "C 0.00 0.00 0.00; H -0.47 -0.98 0.15; H 1.01 -0.02 0.44; H -0.61 0.76 0.50; N 0.06 0.30 -1.44; C 0.72 -0.76 -2.21; H 0.71 -0.49 -3.28; H 1.76 -0.89 -1.88; H 0.18 -1.71 -2.08; Si 0.62 2.07 -1.83; C 2.46 1.82 -1.35; H 2.60 1.51 -0.30; H 2.99 1.11 -1.99; H 2.97 2.79 -1.45; C 0.81 2.48 -3.66; H 0.14 3.32 -3.92; H 0.52 1.63 -4.30; H 1.84 2.76 -3.91; C 0.08 3.38 -0.62; H 0.92 3.76 -0.02; H -0.70 3.01 0.06; H -0.37 4.22 -1.18; N -4.38 2.08 -2.68; H -5.31 2.39 -2.42; H -4.42 1.21 -3.19; Si -3.04 2.40 -1.63; N -3.03 1.70 -0.03; H -3.74 2.05 0.61; H -3.01 0.69 0.02; N -1.64 1.82 -2.39; H -1.73 1.87 -3.40; H -0.94 0.60 -1.85; N -3.30 4.07 -1.25; H -3.50 4.70 -2.01; H -2.71 4.52 -0.56"}]}], "rates": {"°C": [100, 200, 300, 400], "log10_rate_constant_cm3_per_molecule_and_s": {"ωB97M-V": [-34.2, -30.4, -27.9, -26.1], "PW6B95-D3(BJ)": [-34.3, -30.5, -28.0, -26.2], "PBE0-D3(BJ)": [-33.1, -29.5, -27.2, -25.5], "r²SCAN-D4": [-33.2, -29.6, -27.2, -25.6], "range": [1.2, 1.0, 0.8, 0.7]}, "ωB97M-V_log10_chance_per_collision": [-24.6, -20.9, -18.5, -16.7], "ωB97M-V_limited_at_300_°C_by": "a saddle", "ωB97M-V_tunnelling_factor_at_the_highest_saddle": [1.1, 1.1, 1.0, 1.0]}, "run_times": ["search over shapes, conformers and spins, with the learned potential OrbMol-v2, 3 runs (10 to 22 atoms): 25 to 74 s each on 4 vCPUs (AMD EPYC).", "ωB97X-D3(BJ) relaxations and vibrations, and single points in four functionals, in PySCF, 2 runs (13 to 22 atoms): 249 to 660 s each on 8 vCPUs (AMD EPYC).", "search over shapes, conformers and spins, with the learned potential OrbMol-v2 (25 atoms): 87 s on 16 vCPUs (Intel Xeon).", "ωB97X-D3(BJ) relaxations and vibrations, and single points in four functionals, in PySCF (25 atoms): 1,131 s on 16 vCPUs (AMD EPYC).", "ωB97X-D3(BJ) relaxations and vibrations, and single points in four functionals, in PySCF (10 atoms): 95 s on 4 vCPUs (AMD EPYC).", "search for a reaction's path, with the learned potential OrbMol-v2, 2 runs (35 atoms): 1,578 to 1,686 s each on 16 vCPUs (AMD EPYC).", "ωB97X-D3(BJ) saddle search and vibrations, and single points in four functionals, in PySCF (35 atoms): 5,192 s on 16 vCPUs (AMD EPYC).", "CCSD(T) in a triple-zeta basis, and MP2 in that and a quadruple-zeta one, in PySCF, 2 runs (22 to 25 atoms): 2,165 to 8,532 s each on 32 vCPUs (AMD EPYC).", "CCSD(T) in a triple-zeta basis, and MP2 in that and a quadruple-zeta one, in PySCF (13 atoms): 657 s on 8 vCPUs (AMD EPYC).", "CCSD(T) in a triple-zeta basis, and MP2 in that and a quadruple-zeta one, in PySCF (10 atoms): 91 s on 4 vCPUs (AMD EPYC)."]}